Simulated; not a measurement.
{"series": "Paramagnetic pairs with C on a site of N in wurtzite AlN, at the charge +3", "what_changes": "its partner (a small v is a vacancy)", "about": "These values are gathered from the members' own records, and the series may have further members that aren't given here. A pair of members is compared in the methods that have both. The methods disagree on it if two put it in opposite orders, each by more than any stated margin, and it's otherwise too close to tell if one is within that margin. Signs are counted likewise. A percentage is null where the mean size is within the margin. Agreement between methods doesn't show that they're right.", "quantities": [{"quantity": "the principal hyperfine coupling of ²⁷Al, for the shell and along the axis where it's largest in HSE06, in MHz", "methods_and_checks": ["These are calculated by DFT in VASP, in HSE06, a dielectric-dependent PBE0, r²SCAN and PBEsol, all at HSE06's static structure, with no spin–orbit coupling. Even in the hybrids, a small isotropic part can be off by tens of per cent or more for that reason, as each record's tests on radicals show. Each cell has one k-point. For the same spin density a coupling goes as 1/S. Against measured couplings, HSE06's median error in size was 7% for nuclei other than transition-metal guests' own, which passed our check, and 39% for those, which missed it: d³ and d⁵ ions were too small, and the d⁷ and d⁸ ions of Co, Ni and Cu too large."], "members": [{"member": "C_N, S = 1/2", "HSE06": 176.0, "DD-PBE0": 177.0, "r²SCAN": 181.0, "PBEsol": 179.0}, {"member": "v_N, S = 1/2", "HSE06": -45.0, "DD-PBE0": -44.7, "r²SCAN": -46.4, "PBEsol": -36.2}], "agreement": {"margin": 1.0, "all methods": {"on_each_member's_sign": {"agree": 2, "disagree": 0}, "on_each_pair's_order": {"agree": 1, "disagree": 0}}, "DD-PBE0 against HSE06": {"on_each_member's_sign": {"agree": 2, "disagree": 0}, "on_each_pair's_order": {"agree": 1, "disagree": 0}, "mean_difference": 0.65, "mean_absolute_difference_as_percent_of_the_mean_size": 0.6, "mean_absolute_difference_in_changes_between_members_as_percent_of_their_mean_size": 0.3}, "r²SCAN against HSE06": {"on_each_member's_sign": {"agree": 2, "disagree": 0}, "on_each_pair's_order": {"agree": 1, "disagree": 0}, "mean_difference": 1.8, "mean_absolute_difference_as_percent_of_the_mean_size": 2.9, "mean_absolute_difference_in_changes_between_members_as_percent_of_their_mean_size": 2.9}, "PBEsol against HSE06": {"on_each_member's_sign": {"agree": 2, "disagree": 0}, "on_each_pair's_order": {"agree": 1, "disagree": 0}, "mean_difference": 5.9, "mean_absolute_difference_as_percent_of_the_mean_size": 5.3, "mean_absolute_difference_in_changes_between_members_as_percent_of_their_mean_size": 2.6}}}, {"quantity": "the principal hyperfine coupling of ¹⁴N, for the shell and along the axis where it's largest in HSE06, in MHz", "methods_and_checks": ["These are calculated by DFT in VASP, in HSE06, a dielectric-dependent PBE0, r²SCAN and PBEsol, all at HSE06's static structure, with no spin–orbit coupling. Even in the hybrids, a small isotropic part can be off by tens of per cent or more for that reason, as each record's tests on radicals show. Each cell has one k-point. For the same spin density a coupling goes as 1/S. Against measured couplings, HSE06's median error in size was 7% for nuclei other than transition-metal guests' own, which passed our check, and 39% for those, which missed it: d³ and d⁵ ions were too small, and the d⁷ and d⁸ ions of Co, Ni and Cu too large."], "members": [{"member": "C_N, S = 1/2", "HSE06": 7.2, "DD-PBE0": 7.19, "r²SCAN": 8.2, "PBEsol": 7.08}, {"member": "v_N, S = 1/2", "HSE06": 13.3, "DD-PBE0": 13.2, "r²SCAN": 15.1, "PBEsol": 12.0}], "agreement": {"margin": 1.0, "all methods": {"on_each_member's_sign": {"agree": 2, "disagree": 0}, "on_each_pair's_order": {"agree": 1, "disagree": 0}}, "DD-PBE0 against HSE06": {"on_each_member's_sign": {"agree": 2, "disagree": 0}, "on_each_pair's_order": {"agree": 1, "disagree": 0}, "mean_difference": -0.055, "mean_absolute_difference_as_percent_of_the_mean_size": 0.5, "mean_absolute_difference_in_changes_between_members_as_percent_of_their_mean_size": 1.5}, "r²SCAN against HSE06": {"on_each_member's_sign": {"agree": 2, "disagree": 0}, "on_each_pair's_order": {"agree": 1, "disagree": 0}, "mean_difference": 1.4, "mean_absolute_difference_as_percent_of_the_mean_size": 13.7, "mean_absolute_difference_in_changes_between_members_as_percent_of_their_mean_size": 13.1}, "PBEsol against HSE06": {"on_each_member's_sign": {"agree": 2, "disagree": 0}, "on_each_pair's_order": {"agree": 1, "disagree": 0}, "mean_difference": -0.71, "mean_absolute_difference_as_percent_of_the_mean_size": 6.9, "mean_absolute_difference_in_changes_between_members_as_percent_of_their_mean_size": 19.3}}}]}